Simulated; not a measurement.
{"material": "I4/mmm Pt₂Si(112) on F-43m InSb(110)", "family": "metals on semiconductors and insulators", "design": {"substrate": "InSb", "film": "Pt2Si", "fit": 1}, "method": "One abrupt interface between two stoichiometric slabs in vacuum, at 0 K, with the film strained to the substrate. Indices are on the axes of each space group's standard setting. Each crystal was relaxed beforehand in r²SCAN+rVV10 in VASP. The learned potential PET-MAD ranked its faces and endings, and with D3 chose the arrangement, and but for magnetic metals and some other magnets set the film's thinning and inner displacements and each slab's far face, which DFT holds as they are. r²SCAN+rVV10 in our DFT code (PAW, 480 eV, dipole correction) relaxed up to 6 Å on each side of the interface, and the same atoms of each slab alone, for up to three pairs of endings. The values are those of the pair with the highest work of separation less the cost of its two cuts, which is the potential's less what the bare slabs gain in DFT. Band edges are those of the unstrained bulk crystals in HSE06, plus any spin–orbit shift from r²SCAN in VASP, lined up by the atoms' potentials in each slab's middle, and followed to the interface along any field there.", "check_against_measurements": {"summary": "The barriers were compared with published measurements on 249 pairs, whatever face was measured and with a pair's two barriers related by its measured gap, and were 0.45 eV off for electrons and 0.53 for holes (root mean square), with the largest misses on wide gaps. Their differences between two substrates under one metal beat predicting none, though for electrons only narrowly without the gaps of over 5 eV, but those between two metals on one substrate didn't: they were 0.44 eV off against 0.38, though 70% of those measured at 0.2 eV or more had the right sign. The works were compared with those of 62 pairs, mostly from liquid drops on ceramics or glass and then raised by 28% (the median by which the solid metals' calculated surface energies exceed their liquids' measured surface tensions), and were 0.76 J/m² too high on average, most of all on nitrides, SiC and diamond, and their differences were worse than predicting none (1.04 against 0.54 J/m²). The dipole is unchecked. Where two metals' barriers were calculated to differ by 0.65 eV or more, the measured difference was typically a third of that, so a ranking of metals is the calculation's, and may not hold in real contacts. The 25 electron barriers that were calculated at 0.6 eV or less, with 1.5 eV or more for holes, were 0.5 eV too low on average. About a fifth of the library was added after this comparison: most of its magnets, ordered alloys and semimetals, every crystal of over 24 atoms, and those with Pr, Nd or a noble gas. Eleven electron barriers with those metals, seven of them Cr's, were then 0.77 eV off, or 0.43 without Cr on BN, which was 2.2 eV too low. Three more were stopped unfinished.", "properties": {"electron barrier": {"bar": "missed, with an error in a change of substrate of 0.63 eV, against a bar of 0.40 and 1.31 for predicting no change", "least_change_taken_as_resolved": "0.65 eV"}, "hole barrier": {"bar": "missed, with an error in a change of substrate of 0.80 eV, against a bar of 0.40 and 1.71 for predicting no change", "least_change_taken_as_resolved": "0.8 eV"}}, "failed": {"a barrier's change between two metals on one substrate": "an error of 0.44 eV, against a bar of 0.40 and 0.38 for predicting no change", "work of separation": "an error in a change of 1.04 J/m², against a bar of 0.45 and 0.54 for predicting no change"}}, "known_limit": "Against measurements of liquid metals on crystals with a gap, this method's works of separation did worse than predicting no change. They are those of ideal, clean faces, and can be many times the measured ones, above all on diamond, SiC and nitrides. Our DFT code often warns that a k-mesh, which is shifted off Γ, lacks the crystal's symmetry. For 107 bulk crystals with that warning, the HSE06 gaps were within 0.1 eV of VASP's. Its effect on the slabs is untested.", "warnings": ["Nothing tests how far the two crystals would react in time, or whether this interface could be grown. Other faces, endings or oxygen contents can give very different values."], "caution": "Some of these results are doubtful; see the notes after them.", "substrate": {"formula": "InSb", "space_group": "F-43m", "lattice_lengths_A": [6.528, 6.528, 6.528], "face": "(110)", "cells_in_the_ending": 1, "outer_planes_before_relaxing": "InSb, InSb at 2.3 Å", "on_the_relaxed_bare_face": "each element's outermost atom lies at a depth of 0.0 Å for Sb and 0.8 Å for In", "hse06_gap_eV": 0.09, "r2scan_rvv10_gap_without_spin_orbit_coupling_eV": 0.09, "spin_orbit_coupling_included": true, "bare_ionisation_energy_eV": 4.59, "bare_electron_affinity_eV": 4.5}, "film": {"formula": "Pt2Si", "space_group": "I4/mmm", "lattice_lengths_A": [3.938, 3.938, 5.954], "face": "(112)", "cells_in_the_ending": 1, "outer_planes_before_relaxing": "Pt₂Si, Pt₂Si at 2.0 Å", "on_the_relaxed_bare_face": "each element's outermost atom lies at a depth of 0.0 Å for Si and 0.1 Å for Pt", "note": "The lattice lengths are the unstrained crystal's, and the bare levels the strained film's.", "bare_work_function_eV": 5.36}, "fit": "4 cells of Pt₂Si(112) on 3 of InSb(110), with [11-1] along [1-1-2], in 90.4 Å² and 132 atoms; the film is strained by +1.5% and −1.9% in the plane and +0.5% along its normal", "values": {"electron_barrier_eV": -0.27, "hole_barrier_eV": 0.36, "work_of_separation_J_per_m2": 1.54, "shortest_distance_across_A": 2.63, "interface_dipole_eV": 1.13}, "standard_errors": {"electron_barrier_eV": 0.27, "hole_barrier_eV": 0.27, "interface_dipole_eV": 0.27}, "definitions": {"electron_barrier_eV": "The substrate's conduction edge less the Fermi level.", "hole_barrier_eV": "The Fermi level less the substrate's valence edge.", "work_of_separation_J_per_m2": "The energy to part the interface into two relaxed slabs, with the film still strained.", "shortest_distance_across_A": "The shortest distance between an atom of the substrate and one of the film.", "interface_dipole_eV": "How far joining raises the film's levels against the substrate's, from where a common vacuum level puts them.", "standard_errors": "Rough allowances for tied endings, a field in a slab, charge in r²SCAN's bands or a semimetal's gap on the k-mesh. They aren't statistical, and leave out the method's own error."}, "search": ["the learned potential PET-MAD, with D3's dispersion, relaxed 32 placings, and has a work of separation of 1.67 J/m² for this one", "InSb ends, before relaxing and in one cell of its face, in InSb, InSb at 2.3 Å", "Pt₂Si ends, before relaxing and in one cell of its face, in Pt₂Si, Pt₂Si at 2.0 Å"], "other_endings": [], "bonding": "shortest distance across 2.63 Å (Pt–In, the film's atom first); contacts within 1.17 times their covalent radii and 0.7 Å of both atoms' shortest: Pt–In 8.9 per nm² at 2.63–2.94 Å, Pt–Sb 8.9 per nm² at 2.63–2.92 Å, Si–Sb 1.1 per nm² at 2.91 Å", "structure": {"cell_A": [[4.616, 6.528, 0.0], [-9.231, 6.528, 0.0], [0.0, 0.0, 48.0]], "symbols": "In Sb In Sb In Sb In Sb In Sb In Sb In Sb In Sb In Sb In Sb In Sb In Sb In Sb In Sb In Sb In Sb In Sb In Sb In Sb In Sb In Sb In Sb In Sb In Sb In Sb In Sb In Sb In Sb In Sb In Sb Pt Pt Si Pt Pt Si Pt Pt Si Pt Pt Si Pt Pt Si Pt Pt Si Pt Pt Si Pt Pt Si Pt Pt Si Pt Pt Si Pt Pt Si Pt Pt Si Pt Pt Si Pt Pt Si Pt Pt Si Pt Pt Si Pt Pt Si Pt Pt Si Pt Pt Si Pt Pt Si Pt Pt Si Pt Pt Si Pt Pt Si Pt Pt Si", "substrate_atoms": 60, "positions_from_the_learned_potential_A": [[-2.31, 10.26, 8.13], [-4.62, 11.63, 7.31], [-4.61, 6.47, 9.81], [-2.3, 8.11, 9.91], [-2.31, 9.79, 12.18], [-4.62, 11.42, 12.18], [-4.62, 6.53, 14.49], [-2.31, 8.16, 14.49], [-2.31, 9.79, 16.8], [-4.62, 11.42, 16.8], [-4.62, 6.53, 19.1], [-2.31, 8.16, 19.1], [-2.31, 9.79, 21.41], [-4.62, 11.42, 21.41], [-4.62, 6.53, 23.72], [-2.31, 8.16, 23.72], [-2.33, 10.11, 25.68], [-4.82, 11.35, 25.95], [-4.1, 6.58, 28.06], [-2.18, 8.67, 28.13], [2.3, 3.73, 8.13], [0.0, 5.1, 7.31], [-4.61, 13.0, 9.81], [-6.92, 8.11, 9.91], [2.31, 3.26, 12.18], [-0.0, 4.9, 12.18], [0.0, 0.0, 14.49], [-6.92, 8.16, 14.49], [-6.92, 9.79, 16.8], [-0.0, 4.9, 16.8], [0.0, 0.0, 19.1], [-6.92, 8.16, 19.1], [2.31, 3.26, 21.41], [-0.0, 4.9, 21.41], [0.0, 0.0, 23.72], [-6.92, 8.16, 23.72], [2.17, 3.11, 26.14], [-0.01, 4.97, 26.22], [-3.83, 11.89, 28.49], [-6.82, 7.67, 28.25], [-2.31, 3.73, 8.13], [-4.62, 5.1, 7.31], [0.01, 6.47, 9.81], [2.31, 8.11, 9.91], [-2.31, 3.26, 12.18], [-4.62, 4.9, 12.18], [0.0, 6.53, 14.49], [-2.31, 1.63, 14.49], [-2.31, 3.26, 16.8], [-4.62, 4.9, 16.8], [0.0, 6.53, 19.1], [2.31, 8.16, 19.1], [-2.31, 3.26, 21.41], [-4.62, 4.9, 21.41], [0.0, 6.53, 23.72], [-2.31, 1.63, 23.72], [-2.21, 3.19, 26.08], [-4.47, 4.86, 25.91], [-0.49, 5.94, 28.93], [-2.74, 2.69, 29.01], [-1.81, 6.8, 40.58], [0.44, 5.22, 40.58], [-1.84, 4.38, 40.69], [-0.68, 3.57, 38.6], [-3.0, 5.21, 38.6], [-2.99, 7.65, 38.69], [-1.83, 6.86, 36.61], [0.48, 5.22, 36.61], [-1.83, 4.41, 36.62], [-0.67, 3.61, 34.59], [-2.98, 5.22, 34.59], [-2.97, 7.67, 34.61], [-1.8, 6.85, 32.6], [0.49, 5.23, 32.56], [-1.84, 4.41, 32.5], [-0.67, 3.61, 30.49], [-2.97, 5.23, 30.29], [-2.98, 7.66, 30.71], [-6.43, 10.07, 40.58], [-4.18, 8.48, 40.58], [-6.46, 7.64, 40.69], [-5.3, 6.84, 38.6], [-7.61, 8.47, 38.6], [1.62, 4.39, 38.69], [-6.45, 10.12, 36.61], [-4.13, 8.48, 36.61], [-6.44, 7.67, 36.62], [-5.29, 6.86, 34.6], [-7.58, 8.5, 34.62], [1.63, 4.42, 34.6], [-6.44, 10.13, 32.62], [-4.13, 8.51, 32.61], [-6.44, 7.69, 32.54], [-5.27, 6.87, 30.54], [-7.6, 8.56, 30.56], [1.68, 4.4, 30.57], [-4.12, 3.54, 40.58], [-1.87, 1.95, 40.58], [0.47, 7.64, 40.69], [1.63, 6.84, 38.6], [-0.69, 8.47, 38.6], [-5.3, 4.39, 38.69], [-4.14, 3.59, 36.61], [-1.82, 1.95, 36.61], [0.48, 7.67, 36.62], [1.62, 6.86, 34.59], [-0.66, 8.48, 34.59], [-5.29, 4.4, 34.6], [-4.13, 3.59, 32.58], [-1.82, 1.97, 32.62], [0.49, 7.68, 32.48], [1.65, 6.88, 30.44], [-0.57, 8.55, 30.34], [-5.29, 4.47, 30.65], [-8.73, 6.8, 40.58], [-6.48, 5.22, 40.58], [-4.15, 10.91, 40.69], [-2.99, 10.1, 38.6], [-5.3, 11.73, 38.6], [-0.68, 1.13, 38.69], [-8.76, 6.86, 36.61], [-6.44, 5.22, 36.61], [-4.13, 10.93, 36.62], [-2.98, 10.13, 34.6], [-5.28, 11.75, 34.61], [-0.68, 1.15, 34.62], [-8.72, 6.88, 32.66], [-6.46, 5.23, 32.6], [-4.12, 10.93, 32.49], [-2.92, 10.12, 30.39], [-5.34, 11.81, 30.62], [-0.61, 1.14, 30.66]], "relaxed_positions_A": [[-2.31, 10.26, 8.13], [-4.62, 11.63, 7.31], [-4.61, 6.47, 9.81], [-2.3, 8.11, 9.91], [-2.31, 9.79, 12.18], [-4.62, 11.42, 12.18], [-4.62, 6.53, 14.49], [-2.31, 8.16, 14.49], [-2.31, 9.79, 16.8], [-4.62, 11.42, 16.8], [-4.62, 6.53, 19.1], [-2.31, 8.16, 19.1], [-2.31, 9.79, 21.41], [-4.62, 11.42, 21.41], [-4.62, 6.53, 23.72], [-2.31, 8.16, 23.72], [-2.36, 10.14, 25.69], [-4.83, 11.4, 25.97], [-4.1, 6.58, 28.03], [-2.11, 8.62, 28.08], [2.3, 3.73, 8.13], [0.0, 5.1, 7.31], [-4.61, 13.0, 9.81], [-6.92, 8.11, 9.91], [2.31, 3.26, 12.18], [0.0, 4.9, 12.18], [0.0, 0.0, 14.49], [-6.92, 8.16, 14.49], [-6.92, 9.79, 16.8], [0.0, 4.9, 16.8], [0.0, 0.0, 19.1], [-6.92, 8.16, 19.1], [2.31, 3.26, 21.41], [0.0, 4.9, 21.41], [0.0, 0.0, 23.72], [-6.92, 8.16, 23.72], [2.16, 3.13, 26.14], [-0.03, 4.99, 26.22], [-3.77, 11.93, 28.52], [-6.74, 7.69, 28.19], [-2.31, 3.73, 8.13], [-4.62, 5.1, 7.31], [0.01, 6.47, 9.81], [2.31, 8.11, 9.91], [-2.31, 3.26, 12.18], [-4.62, 4.9, 12.18], [0.0, 6.53, 14.49], [-2.31, 1.63, 14.49], [-2.31, 3.26, 16.8], [-4.62, 4.9, 16.8], [0.0, 6.53, 19.1], [2.31, 8.16, 19.1], [-2.31, 3.26, 21.41], [-4.62, 4.9, 21.41], [0.0, 6.53, 23.72], [-2.31, 1.63, 23.72], [-2.19, 3.12, 26.13], [-4.45, 4.83, 25.89], [-0.51, 5.93, 28.95], [-2.78, 2.66, 29.02], [-1.8, 6.82, 40.55], [0.45, 5.23, 40.56], [-1.83, 4.39, 40.66], [-0.67, 3.59, 38.58], [-2.99, 5.22, 38.58], [-2.98, 7.67, 38.67], [-1.82, 6.87, 36.59], [0.49, 5.23, 36.59], [-1.82, 4.42, 36.6], [-0.67, 3.61, 34.56], [-2.97, 5.24, 34.56], [-2.97, 7.68, 34.57], [-1.8, 6.84, 32.55], [0.5, 5.23, 32.55], [-1.83, 4.41, 32.5], [-0.68, 3.6, 30.51], [-2.99, 5.2, 30.34], [-3.02, 7.66, 30.67], [-6.42, 10.08, 40.55], [-4.17, 8.5, 40.56], [-6.45, 7.66, 40.66], [-5.29, 6.85, 38.58], [-7.6, 8.48, 38.58], [1.64, 4.4, 38.67], [-6.44, 10.13, 36.59], [-4.12, 8.5, 36.59], [-6.43, 7.68, 36.6], [-5.29, 6.87, 34.56], [-7.58, 8.51, 34.59], [1.64, 4.42, 34.58], [-6.44, 10.13, 32.6], [-4.13, 8.53, 32.59], [-6.44, 7.69, 32.51], [-5.27, 6.82, 30.55], [-7.61, 8.54, 30.52], [1.67, 4.39, 30.54], [-4.11, 3.55, 40.55], [-1.86, 1.97, 40.56], [0.48, 7.66, 40.66], [1.64, 6.85, 38.58], [-0.68, 8.48, 38.58], [-5.29, 4.4, 38.67], [-4.13, 3.61, 36.59], [-1.81, 1.97, 36.59], [0.49, 7.68, 36.6], [1.64, 6.86, 34.56], [-0.66, 8.49, 34.56], [-5.28, 4.41, 34.59], [-4.13, 3.59, 32.56], [-1.82, 1.96, 32.59], [0.49, 7.68, 32.49], [1.64, 6.86, 30.47], [-0.63, 8.48, 30.4], [-5.32, 4.44, 30.63], [-8.72, 6.82, 40.55], [-6.47, 5.23, 40.56], [-4.14, 10.92, 40.66], [-2.98, 10.11, 38.58], [-5.29, 11.75, 38.58], [-0.67, 1.14, 38.67], [-8.75, 6.87, 36.59], [-6.43, 5.23, 36.59], [-4.12, 10.95, 36.6], [-2.97, 10.13, 34.58], [-5.27, 11.76, 34.58], [-0.67, 1.16, 34.6], [-8.72, 6.88, 32.63], [-6.46, 5.22, 32.6], [-4.12, 10.94, 32.48], [-2.92, 10.1, 30.39], [-5.36, 11.79, 30.61], [-0.6, 1.12, 30.62]], "largest_force_eV_per_A": 0.027}, "notes_on_the_results": {"warnings": ["r²SCAN inverts InSb's bands, at least with spin–orbit coupling, so its shifts are those of its p and s levels at Γ, which were told apart once beforehand. Its edges are less sure for that.", "The Fermi level has reached r²SCAN's own conduction band, whose carriers hold it back, so the barriers are less sure. The edges are read just behind the relaxed atoms.", "A negative barrier's size isn't reliable, since the edges were corrected after the charge had settled, and the k-mesh misses the band's extremum. It means that there is little or no barrier, and that the other is about the gap.", "The joined cell has rearranged, moving an atom of In in InSb by 1.4 Å, and another search could end elsewhere.", "The crystals have begun to react or mix, and the values include that. These atoms have lost at least half of their shortest bonds to their own crystal, and are bonded to the other: 1 Sb of InSb (from In to Pt)."]}, "run_times": ["structure search with the learned potential PET-MAD and D3 (132 atoms): 395 s on 16 vCPUs (AMD EPYC).", "r²SCAN+rVV10 potentials and edges of a bulk crystal in our DFT code (2 atoms): 5 s on 16 vCPUs (AMD EPYC).", "HSE06 band edges of a bulk crystal in our DFT code (2 atoms): 6 s on 16 vCPUs (AMD EPYC).", "r²SCAN+rVV10 relaxation of a slab in our DFT code, 3 runs (60 to 132 atoms): 43 to 248 s each on 16 vCPUs (AMD EPYC).", "r²SCAN+rVV10 single point of a slab in our DFT code, 3 runs (60 to 132 atoms): 70 to 492 s each on 16 vCPUs (AMD EPYC)."]}